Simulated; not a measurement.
{"series": "Paramagnetic pairs with a vacancy of Si in SiGe, ordered as zinc blende (the real alloy is random), at the charge -1", "what_changes": "its partner (a small v is a vacancy)", "about": "These values are gathered from the members' own records, and the series may have further members that aren't given here. A pair of members is compared in the methods that have both. The methods disagree on it if two put it in opposite orders, each by more than any stated margin, and it's otherwise too close to tell if one is within that margin. Signs are counted likewise. A percentage is null where the mean size is within the margin. Agreement between methods doesn't show that they're right.", "quantities": [{"quantity": "the principal hyperfine coupling of ⁷³Ge, for the shell and along the axis where it's largest in HSE06, in MHz", "methods_and_checks": ["These are calculated by DFT in VASP, in HSE06, a dielectric-dependent PBE0, r²SCAN and PBEsol, all at HSE06's static structure, with no spin–orbit coupling. Even in the hybrids, a small isotropic part can be off by tens of per cent or more for that reason, as each record's tests on radicals show. Each cell has one k-point. For the same spin density a coupling goes as 1/S. Against measured couplings, HSE06's median error in size was 7% for nuclei other than transition-metal guests' own, which passed our check, and 39% for those, which missed it: d³ and d⁵ ions were too small, and the d⁷ and d⁸ ions of Co, Ni and Cu too large."], "members": [{"member": "B_Ge, S = 1", "note": "another state is close", "HSE06": -127.0, "DD-PBE0": -111.0, "r²SCAN": -118.0, "PBEsol": -97.1}, {"member": "B_Si, S = 1", "HSE06": -125.0, "DD-PBE0": -109.0, "r²SCAN": -116.0, "PBEsol": -94.9}, {"member": "C_Si, S = 1/2", "note": "another state is close; has opposed spins", "HSE06": -185.0, "DD-PBE0": -145.0, "r²SCAN": -161.0}, {"member": "H_i, S = 1", "note": "another state is close", "HSE06": -118.0, "DD-PBE0": -103.0, "PBEsol": -89.3}, {"member": "P_Ge, S = 1", "note": "another state is close", "HSE06": -129.0, "DD-PBE0": -113.0, "r²SCAN": -121.0, "PBEsol": -98.2}, {"member": "Sn_Ge, S = 1/2", "note": "its one k-point may be rough. In PBEsol this coupling differs between the one k-point and a mesh by 23% of the larger."}, {"member": "v_Ge, S = 1/2", "note": "another state is close; its one k-point may be rough. In PBEsol this coupling differs between the one k-point and a mesh by 45% of the larger.", "HSE06": -171.0, "DD-PBE0": -101.0, "r²SCAN": -123.0, "PBEsol": -48.4}]}, {"quantity": "the principal hyperfine coupling of ²⁹Si, for the shell and along the axis where it's largest in HSE06, in MHz", "methods_and_checks": ["These are calculated by DFT in VASP, in HSE06, a dielectric-dependent PBE0, r²SCAN and PBEsol, all at HSE06's static structure, with no spin–orbit coupling. Even in the hybrids, a small isotropic part can be off by tens of per cent or more for that reason, as each record's tests on radicals show. Each cell has one k-point. For the same spin density a coupling goes as 1/S. Against measured couplings, HSE06's median error in size was 7% for nuclei other than transition-metal guests' own, which passed our check, and 39% for those, which missed it: d³ and d⁵ ions were too small, and the d⁷ and d⁸ ions of Co, Ni and Cu too large."], "members": [{"member": "B_Ge, S = 1", "note": "another state is close. In PBEsol this coupling differs between the one k-point and a mesh by 20% of the larger.", "HSE06": -21.5, "DD-PBE0": -20.2, "r²SCAN": -23.4, "PBEsol": -18.7}, {"member": "B_Si, S = 1", "note": "In PBEsol this coupling differs between the one k-point and a mesh by 20% of the larger.", "HSE06": -19.8, "DD-PBE0": -18.4, "r²SCAN": -21.7, "PBEsol": -16.8}, {"member": "C_Si, S = 1/2", "note": "another state is close; has opposed spins", "HSE06": -38.1, "DD-PBE0": -21.1, "r²SCAN": -35.0, "PBEsol": -14.3}, {"member": "H_i, S = 1", "note": "another state is close. In PBEsol this coupling differs between the one k-point and a mesh by 23% of the larger.", "HSE06": -20.3, "DD-PBE0": -18.9, "r²SCAN": -21.9, "PBEsol": -17.2}, {"member": "P_Ge, S = 1", "note": "another state is close. In PBEsol this coupling differs between the one k-point and a mesh by 22% of the larger.", "HSE06": -23.2, "DD-PBE0": -21.5, "r²SCAN": -24.8, "PBEsol": -19.2}, {"member": "Sn_Ge, S = 1/2", "note": "its one k-point may be rough. In PBEsol this coupling differs between the one k-point and a mesh by 14% of the larger."}, {"member": "v_Ge, S = 1/2", "note": "another state is close; its one k-point may be rough. In PBEsol this coupling differs between the one k-point and a mesh by 46% of the larger.", "HSE06": -99.3, "DD-PBE0": -96.3, "r²SCAN": -103.0}]}]}